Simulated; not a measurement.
{"property": "nucleation of a metal on a surface: a small cluster, flat against heaped", "metal": "Mo", "atoms": 5, "substrate": "monolayer h-BN", "series": ["Mo clusters on monolayer h-BN, by the number of atoms", "Clusters of 5 atoms on monolayer h-BN, by the metal", "Clusters of 5 Mo atoms, by the substrate"], "slab": "It's one free-standing layer. Its cell has 50 atoms.", "method": "Plane-wave PAW DFT, with a dipole correction, a 2×2 k-mesh and 0.03 eV of Gaussian smearing, from which the energies are extrapolated to none. r²SCAN+rVV10 (cutoff 510 eV) chose the structures. PBEsol (510 eV) and rev-vdW-DF2 (510 eV) relaxed those again wherever they give a value, with no wider search. Each of these has its own lattice constant. In the DFT code each final energy had a search for lower electronic states with collinear spins, which doesn't try every magnetic order. There is no spin–orbit, zero-point or thermal term, and no vibrations were calculated. The free atom is in each method's lowest state, which needn't be the real atom's.", "search": "The learned potentials PET-MAD-S v1.6.0 and PET-OMat-S v1.0.0 (with D3) and a third one relaxed 470 random, grown and altered starts, and any that split or came within 4.3 Å of its periodic image was dropped. r²SCAN+rVV10 at 450 eV on a 1×1 k-mesh shifted off Γ began to relax 21 of their low structures, and went on with 8, of which 4 had the full settings. A potential also chose some of the relaxations' steps, but every structure here ends on DFT's own forces (at most 0.06 eV/Å, or 0.08 in the other relaxed methods).", "definitions": "A cluster is heaped if an atom sits on top of others, or stands over 1.2 Å above one and clearly further from the slab, so an upright one counts. Any other is called flat, and can be tilted, puckered or even three-dimensional. Either may be a saddle. One under which a bond of the slab has parted counts apart, as reacted. Reactions, alloying and defects weren't searched for. But for their difference, the energies are of the lower of flat and heaped, and a positive binding is a gain.", "known_errors": "This method missed our own marks against measurements. In r²SCAN+rVV10, dimers' binding on metals had a median error of 47% (0.09 eV; always guessing the measured median gives 34%), too strong in 6 of 14, with the right sign in 10 of 11 changes over 0.1 eV. Lone atoms' binding, nearly all on metals, had a median error of 26% (0.53 eV; always guessing the measured median gives 15%), too strong in 21 of 26, with the right sign in 48 of 62 changes over 0.1 eV. Whether the flat cluster of six is the lower gave the observed wetting in 50 of 59 pairs, and wrongly said 'wets' in 9 and 'does not wet' in 0, while guessing that metals alone are wetted gets 50. No nitride, silica or passivated face was among these. A search of twice the effort from another seed, on 25 random pairs of this sort, ended over 0.1 eV lower for 8 of 129 structures and as much higher for 1 (by at most 1.2 eV, or 11% of that one's binding against free atoms). It found 6 forms that the first hadn't, and missed 3. With a denser mesh (and a metal one layer thicker) or a wider sheet, the binding per atom of 12 clusters of four against free atoms moved by at most 0.09 eV (2%). Heaped less flat moved by at most 0.11 eV (10% of its mean size), but for one case whose new search missed the lowest heap, by 2.0 eV.", "energies_eV": {"heaped less flat, for the whole cluster (positive if flat is lower)": {"r²SCAN+rVV10": -1.15, "PBEsol": -1.3, "rev-vdW-DF2": -1.41}, "binding per atom, against lone adatoms": {"r²SCAN+rVV10": 2.31, "PBEsol": 3.65, "rev-vdW-DF2": 3.3}, "binding of the last atom, against a lone adatom": {"r²SCAN+rVV10": 3.3, "PBEsol": 4.85, "rev-vdW-DF2": 4.48}, "energy per atom over the bulk metal": {"r²SCAN+rVV10": 3.43, "PBEsol": 3.32, "rev-vdW-DF2": 3.2}, "binding per atom, against free atoms": {"r²SCAN+rVV10": 2.56, "PBEsol": 3.8, "rev-vdW-DF2": 3.56}, "binding against two clusters, of 3 and 2 atoms": {"r²SCAN+rVV10": 3.94, "PBEsol": 4.94, "rev-vdW-DF2": 4.44}}, "agreement_on_the_sign": {"heaped less flat, for the whole cluster (positive if flat is lower)": "all 3 methods agree", "binding per atom, against lone adatoms": "all 3 methods agree"}, "structures_in_r²SCAN+rVV10": {"surface_cell_ang": [[12.5, 0.0], [6.25, 10.82]], "flat": {"shape": "planar", "raised_atoms": 0, "distances_between_neighbours_ang": [2.1, 2.1, 2.45, 2.46, 2.61, 2.62, 3.1], "each_atom's_nearest_in_the_slab_ang": ["N 2.30, B 2.62, B 2.63", "N 2.30, B 2.62, B 2.62", "N 2.16, B 2.42", "N 2.29, B 2.57, B 2.62", "N 2.29, B 2.56, B 2.63"], "heights_over_the_clean_slab's_highest_atom_but_H_ang": [2.61, 2.59, 2.44, 2.41, 2.45], "largest_move_of_a_slab_atom_but_H_ang": 0.53, "bader_charge_e": 1.05, "atoms'_Hirshfeld_moments_muB": [1.0, 1.0, -0.1, -0.9, -0.9], "moment_of_the_cell_muB": 0.0, "highest_filled_and_lowest_empty_level_on_the_mesh_from_the_vacuum_eV": [-4.4, -3.65], "binding_within_the_cluster_lifted_off_and_frozen_eV": 9.01, "binding_of_that_frozen_cluster_to_the_slab_eV": 2.64, "distance_to_its_periodic_image_ang": 7.3, "atoms_from_its_middle_ang": ["Mo 1.73 0.79 0.11", "Mo 0.18 -1.89 0.09", "Mo -0.69 0.40 -0.06", "Mo -1.92 -1.91 -0.09", "Mo 0.70 2.61 -0.05"], "nearest_slab_atoms_ang": ["N -0.65 0.39 -2.22", "N 0.62 2.59 -2.34", "N -1.91 -1.80 -2.38", "N 0.61 -1.82 -2.17", "N 1.90 0.40 -2.15", "B 0.61 -0.33 -1.97", "B -0.65 1.87 -2.10", "B -1.93 -0.34 -2.12", "B -0.66 -2.55 -2.30", "B 1.90 1.87 -2.27", "B -3.16 -2.51 -2.57", "B 0.61 4.02 -2.55", "B 1.87 -2.52 -2.38", "B 3.13 -0.33 -2.37", "N -3.17 0.40 -2.35", "N -1.92 2.57 -2.33"]}, "heaped": {"shape": "three-dimensional", "raised_atoms": 2, "distances_between_neighbours_ang": [2.16, 2.23, 2.28, 2.34, 2.4, 2.57, 2.8, 2.81, 2.95], "each_atom's_nearest_in_the_slab_ang": ["B 3.58", "B 4.50", "B 2.52, N 2.54", "N 2.30, B 2.49", "N 2.33, B 2.45"], "heights_over_the_clean_slab's_highest_atom_but_H_ang": [3.77, 4.75, 2.64, 2.42, 2.47], "largest_move_of_a_slab_atom_but_H_ang": 0.4, "bader_charge_e": 0.68, "atoms'_Hirshfeld_moments_muB": [0.2, -0.3, 0.3, 0.0, -0.1], "moment_of_the_cell_muB": 0.0, "highest_filled_and_lowest_empty_level_on_the_mesh_from_the_vacuum_eV": [-3.71, -2.69], "binding_within_the_cluster_lifted_off_and_frozen_eV": 10.78, "binding_of_that_frozen_cluster_to_the_slab_eV": 2.02, "distance_to_its_periodic_image_ang": 9.6, "atoms_from_its_middle_ang": ["Mo -1.49 0.85 0.56", "Mo 0.34 0.23 1.54", "Mo 0.80 1.11 -0.57", "Mo -0.94 -1.07 -0.79", "Mo 1.29 -1.12 -0.74"], "nearest_slab_atoms_ang": ["N -1.03 -1.29 -3.08", "N 1.50 -1.31 -3.04", "B 1.49 0.18 -2.81", "B -1.04 0.19 -2.93", "N 0.23 0.91 -3.04", "B 0.24 -2.02 -3.08", "B -2.29 -2.01 -3.17", "B 0.22 2.34 -3.17", "B 2.75 -2.01 -3.17", "N 2.75 0.90 -3.08", "N 1.49 3.05 -3.13", "N -2.28 0.90 -3.19"]}}, "lone_adatom": {"binding_against_the_free_atom_eV": {"r²SCAN+rVV10": 0.25, "PBEsol": 0.15, "rev-vdW-DF2": 0.26}, "in_r²SCAN+rVV10": {"each_atom's_nearest_in_the_slab_ang": ["N 3.07, B 3.21, B 3.45, B 3.50"], "heights_over_the_clean_slab's_highest_atom_but_H_ang": [3.02], "largest_move_of_a_slab_atom_but_H_ang": 0.02, "bader_charge_e": 0.06, "atoms'_Hirshfeld_moments_muB": [5.7], "moment_of_the_cell_muB": 6.0, "highest_filled_and_lowest_empty_level_on_the_mesh_from_the_vacuum_eV": [-4.48, -1.51]}}, "free_atom's_unpaired_electrons": {"r²SCAN+rVV10": 6.0, "PBEsol": 6.0, "rev-vdW-DF2": 6.0, "HSE06+D3(BJ)": 6.0}, "bulk_metal_cohesive_energy_eV": {"r²SCAN+rVV10": 5.99, "PBEsol": 7.12, "rev-vdW-DF2": 6.76}, "clean_slab_in_r²SCAN+rVV10": {"band_edges_from_the_vacuum_on_a_3x3_mesh_through_Gamma_eV": [-6.04, -0.84]}, "other_runs": "Those of the lone adatom, the clean slab and the other references are in this pair's record of two atoms, and each smaller cluster's in its own.", "run_times": ["relaxations with a learned potential, and not DFT, 4 runs (55 atoms): 1 to 31 s each on one shared H100.", "search for a cluster's structures on the learned potential PET-MAD-S v1.6.0 (55 atoms): 787 s on 8 vCPUs (AMD EPYC).", "search for a cluster's structures on the learned potential PET-OMat-S v1.0.0 (55 atoms): 428 s on 8 vCPUs (AMD EPYC).", "r²SCAN+rVV10 points of a first look at a cluster, in the DFT code, 6 runs (55 atoms): 102 to 341 s each on 8 vCPUs (AMD EPYC, Intel Xeon).", "r²SCAN+rVV10 points of a first look at a cluster (first steps chosen on PET-MAD-S v1.6.0, corrected to them), in the DFT code, 7 runs (55 atoms): 131 to 630 s each on 8 vCPUs (AMD EPYC, Intel Xeon).", "r²SCAN+rVV10 points of a first look at a cluster (first steps chosen on PET-OMat-S v1.0.0, corrected to them), in the DFT code, 8 runs (55 atoms): 115 to 442 s each on 8 vCPUs (AMD EPYC, Intel Xeon).", "r²SCAN+rVV10 points that relax a cluster (first steps chosen on PET-OMat-S v1.0.0, corrected to them), in the DFT code, 4 runs (55 atoms): 104 to 215 s each on 8 vCPUs (AMD EPYC, Intel Xeon).", "r²SCAN+rVV10 points that relax a cluster, in the DFT code, 3 runs (55 atoms): 87 to 368 s each on 8 vCPUs (AMD EPYC, Intel Xeon).", "r²SCAN+rVV10 points that relax a cluster (first steps chosen on PET-MAD-S v1.6.0, corrected to them), in the DFT code (55 atoms): 222 s on 8 vCPUs (AMD EPYC 9755).", "r²SCAN+rVV10 points that relax a cluster, with the search for lower states (first steps chosen on PET-OMat-S v1.0.0, corrected to them), in the DFT code, 2 runs (55 atoms): 473 to 1,462 s each on 16 vCPUs (AMD EPYC, Intel Xeon).", "r²SCAN+rVV10 points that relax a cluster, with the search for lower states, in the DFT code, 2 runs (55 atoms): 329 to 382 s each on 16 vCPUs (AMD EPYC, Intel Xeon).", "PBEsol points that relax a cluster, with the search for lower states (first steps chosen on PET-OMat-S v1.0.0, corrected to them), in the DFT code (55 atoms): 215 s on 16 vCPUs (Intel Xeon).", "rev-vdW-DF2 points that relax a cluster, with the search for lower states (first steps chosen on PET-OMat-S v1.0.0, corrected to them), in the DFT code (55 atoms): 240 s on 16 vCPUs (Intel Xeon).", "r²SCAN+rVV10 single points of a cluster lifted off its slab, with the search for lower states, in the DFT code, 2 runs (5 atoms): 403 to 426 s each on 8 vCPUs (Intel Xeon).", "PBEsol points that relax a cluster, with the search for lower states, in the DFT code (55 atoms): 142 s on 16 vCPUs (Intel Xeon).", "rev-vdW-DF2 points that relax a cluster, with the search for lower states, in the DFT code (55 atoms): 97 s on 16 vCPUs (AMD EPYC)."]}